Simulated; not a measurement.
{"series": "Thermal ALD from Cu(P(CH3)3)(acac) and Al(CH3)3 and then H2", "what_changes": "the film or its face", "about": "These values are gathered from the members' own records, and the series may have further members that aren't given here. A pair of members is compared in the methods that have both. The methods disagree on it if two put it in opposite orders, each by more than any stated margin, and it's otherwise too close to tell if one is within that margin. Signs are counted likewise. A percentage is null where the mean size is within the margin. Agreement between methods doesn't show that they're right.", "quantities": [{"quantity": "the lowest temperature at which the precursor by itself goes on depositing its metal, or a carbide, nitride, oxide or phosphide of it, in K", "methods_and_checks": ["Our own mean-field simulations of thermal ALD on one face of the film, every 25 °C from 50 to 650 °C, with rate constants from plane-wave DFT: rev-vdW-DF2's structures and vibrations, and each functional's single points. Doses are 10 Pa of the precursor for 2 s and 100 Pa of each co-reactant for 10 s. optB88-vdW is close kin to rev-vdW-DF2, and RPBE has no dispersion, which can give a molecule a false barrier to landing. The model has only the film's own surface and buries free carbon only where a quantity says so, so it can miss the decomposition that ends a real window. It assumes that by-products never return, so that an uphill cycle can run, that a dose of Si or B limits itself, and that just one layer of a compound film can react in a cycle, and mixes freely. It also assumes that H and a co-reactant's own species don't crowd the precursor's, though in DFT's layers they do. Many windows rest on that, so a note gives rev-vdW-DF2's value with shared crowding where it differs. Each cycle has its own list of steps, whose choice can change a carbon-bearing precursor's growth hundreds of times, and decide whether there is any. A full layer can jam, since a step's products need their whole size in it, which can give a false lack of growth. Growth can be very sensitive to those sizes: making one residue 7% smaller cut one cycle's a hundredfold, and giving fragments that differ only in H their own sizes, in place of one, moved some onsets by over 200 K, in several functionals alike. Growth counts as the film's where it's near its composition, the precursor doesn't go on depositing with its residues, and no one foreign solid stays favoured, with over one atom a nm² of its foreign elements on the face, through all the doses (in unlimited growth, the precursor's) of the last cycle, or of most of the last ones where they swing. One usually is after some dose, so a real film may be impure. Growth doesn't count as self-limited where a longer dose of the precursor, or of a co-reactant with Al or Zn, was found to raise the deposit steeply, to several layers. All four functionals put every checked deposition from a halide, a carbonyl or RuO4 too far uphill, by about half of its enthalpy's mean size, so a lack of growth, or etching, may be false even where they agree. This model missed our pass mark against published processes (70% of each outcome right, and temperatures within 50 K, better than guessing their median and 75% in order). So did an earlier version, whose cases guided its changes. It ran at its own doses, on flat faces, and is fitted to no case, but wasn't built blind to any. Growth counted, self-limited or not, at any temperature that the paper tried, unless one foreign solid stayed favoured. The figures are rev-vdW-DF2's. Its new cases are too few for a pass. Of 6 processes that grew the metal, it grew it in 3, but all of those are just old cases with one more dose. In 6 that grew an oxide or a nitride, it grew no metal, but nothing else either. For 7 precursors, its temperatures of decomposition were a mean 219 K from the published ones (42% of the absolute temperature; +162 K with its sign), or 120 K (23%; +40 K) if their carbon can become graphite, against 85 K for guessing their median. Many of the published ones are only upper bounds, and one is disputed. On the old cases, which are no test of the changes, it grew the metal in 19 of the 24 that did (RPBE in 4, and rev-vdW-DF2 in 2 if every adsorbate crowds every other), and wrongly in 3 of the 11 that didn't. It was off by 78 K (16%; +58 K) in 18 lowest reported temperatures of growth, against 47 K for guessing, and by 267 K (50%; +255 K) in 8 of decomposition, or 126 K (24%; +37 K) with graphite, against 86 K. Temperatures outside 50 to 650 °C count as those ends, and without graphite 9 of the 15 precursors didn't decompose below 650 °C. Most of the processes that grew the metal burn the ligands of Ru, Rh or Ir, and none confirms the model's growth from a chloride, or of a silicide or an aluminide. The model also missed our pass mark on published processes for Co, Cu, Ni, Pt, W and four nitrides, with no silicide or aluminide among them. They were listed beforehand, but the model was then changed after runs on closely related cycles, and a few weren't calculated. In rev-vdW-DF2 it grew the metal in 13 of 15 that did (7 if every adsorbate crowds every other, and 4 in RPBE), though two of those were only a Cu precursor's own decomposition. The count stayed at 13 until more of nitrogen's steps were added, which made it 14, but that came after these results had been seen, so the gain is no test. It grew the metal in just 2 of 12 more that had been set aside as poorer tests. It grew a conducting nitride in 2 of 10 that did, and only from 450 °C. Of 28 that gave an oxide, another nitride or nothing, it wrongly grew the conductor in 11 (4 with that crowding), and nothing in 14. With O₂ or O₃ as the only co-reactant, all 12 processes of Co, Cu, Ni and W really gave oxides, but it gave the metal in 7. It was off by a mean 122 K (23% of the absolute temperature; +89 K with its sign) in 11 lowest reported temperatures of growth, most of all on the nitrides, against 79 K for guessing their median. In 11 temperatures of decomposition, many only bounds and none on Cu or Ni, it was off by 264 K (51%; +264 K), or 135 K (26%; +84 K) with graphite, against 66 K. Those figures count as 650 °C the 2 that didn't grow below that, and the 7 that didn't decompose (1 with graphite)."], "members": [{"member": "η₂-CuAl(001)", "note": "No temperature can be given in rev-vdW-DF2, r²SCAN+rVV10 and optB88-vdW. Any metal from the precursor by itself grows at this compound face's rates, though it would soon cover the face, so such growth may be false. The precursor's carbon has no sink in the model's main runs, so any that stays shuts the face, and limits the growth by assumption. A lack of deposition by the precursor alone, or a window's upper end, is therefore no sign that it's stable. In the other limit, if its carbon can also become graphite with no barrier, which may be too easy, the precursor alone still stops up to 650 °C in rev-vdW-DF2. Other residues, or fragments that don't reach bare C, can still shut the face, so that is no sign of stability either. Near or below the simulated amounts of O*, DFT's layers rebuild the face or react, so their saturation is unsure, and a real face may go on reacting.", "RPBE": 898.0}, {"member": "θ-CuAl₂(001)", "note": "No temperature can be given in rev-vdW-DF2, r²SCAN+rVV10, optB88-vdW and RPBE. As the precursor lands, a ligand already lets go of much of its hold on the metal, so its binding includes that, and its first barriers aren't those of the whole molecule. Whether a search finds such a form is partly chance, and can make similar precursors' binding differ by over 2 eV. The precursor's carbon has no sink in the model's main runs, so any that stays shuts the face, and limits the growth by assumption. A lack of deposition by the precursor alone, or a window's upper end, is therefore no sign that it's stable. In the other limit, if its carbon can also become graphite with no barrier, which may be too easy, the precursor alone still stops up to 650 °C in rev-vdW-DF2. Other residues, or fragments that don't reach bare C, can still shut the face, so that is no sign of stability either. Near or below the simulated amounts of O*, DFT's layers rebuild the face or react, so their saturation is unsure, and a real face may go on reacting."}, {"member": "θ-CuAl₂(101)", "note": "With shared crowding, 923 K. Any metal from the precursor by itself grows at this compound face's rates, though it would soon cover the face, so such growth may be false. As the precursor lands, a ligand already lets go of much of its hold on the metal, so its binding includes that, and its first barriers aren't those of the whole molecule. Whether a search finds such a form is partly chance, and can make similar precursors' binding differ by over 2 eV. The precursor's carbon has no sink in the model's main runs, so any that stays shuts the face, and limits the growth by assumption. A lack of deposition by the precursor alone, or a window's upper end, is therefore no sign that it's stable. In the other limit, if its carbon can also become graphite with no barrier, which may be too easy, the precursor alone still stops up to 650 °C in rev-vdW-DF2. Other residues, or fragments that don't reach bare C, can still shut the face, so that is no sign of stability either. Near or below the simulated amounts of Cu* and O*, DFT's layers rebuild the face or react, so their saturation is unsure, and a real face may go on reacting.", "rev-vdW-DF2": 848.0, "r²SCAN+rVV10": 923.0, "optB88-vdW": 873.0, "RPBE": 873.0}]}, {"quantity": "the lowest temperature at which one dose of the precursor by itself leaves a C atom a nm² in broken ligands, in K", "methods_and_checks": ["Our own mean-field simulations of thermal ALD on one face of the film, every 25 °C from 50 to 650 °C, with rate constants from plane-wave DFT: rev-vdW-DF2's structures and vibrations, and each functional's single points. Doses are 10 Pa of the precursor for 2 s and 100 Pa of each co-reactant for 10 s. optB88-vdW is close kin to rev-vdW-DF2, and RPBE has no dispersion, which can give a molecule a false barrier to landing. The model has only the film's own surface and buries free carbon only where a quantity says so, so it can miss the decomposition that ends a real window. It assumes that by-products never return, so that an uphill cycle can run, that a dose of Si or B limits itself, and that just one layer of a compound film can react in a cycle, and mixes freely. It also assumes that H and a co-reactant's own species don't crowd the precursor's, though in DFT's layers they do. Many windows rest on that, so a note gives rev-vdW-DF2's value with shared crowding where it differs. Each cycle has its own list of steps, whose choice can change a carbon-bearing precursor's growth hundreds of times, and decide whether there is any. A full layer can jam, since a step's products need their whole size in it, which can give a false lack of growth. Growth can be very sensitive to those sizes: making one residue 7% smaller cut one cycle's a hundredfold, and giving fragments that differ only in H their own sizes, in place of one, moved some onsets by over 200 K, in several functionals alike. Growth counts as the film's where it's near its composition, the precursor doesn't go on depositing with its residues, and no one foreign solid stays favoured, with over one atom a nm² of its foreign elements on the face, through all the doses (in unlimited growth, the precursor's) of the last cycle, or of most of the last ones where they swing. One usually is after some dose, so a real film may be impure. Growth doesn't count as self-limited where a longer dose of the precursor, or of a co-reactant with Al or Zn, was found to raise the deposit steeply, to several layers. All four functionals put every checked deposition from a halide, a carbonyl or RuO4 too far uphill, by about half of its enthalpy's mean size, so a lack of growth, or etching, may be false even where they agree. This model missed our pass mark against published processes (70% of each outcome right, and temperatures within 50 K, better than guessing their median and 75% in order). So did an earlier version, whose cases guided its changes. It ran at its own doses, on flat faces, and is fitted to no case, but wasn't built blind to any. Growth counted, self-limited or not, at any temperature that the paper tried, unless one foreign solid stayed favoured. The figures are rev-vdW-DF2's. Its new cases are too few for a pass. Of 6 processes that grew the metal, it grew it in 3, but all of those are just old cases with one more dose. In 6 that grew an oxide or a nitride, it grew no metal, but nothing else either. For 7 precursors, its temperatures of decomposition were a mean 219 K from the published ones (42% of the absolute temperature; +162 K with its sign), or 120 K (23%; +40 K) if their carbon can become graphite, against 85 K for guessing their median. Many of the published ones are only upper bounds, and one is disputed. On the old cases, which are no test of the changes, it grew the metal in 19 of the 24 that did (RPBE in 4, and rev-vdW-DF2 in 2 if every adsorbate crowds every other), and wrongly in 3 of the 11 that didn't. It was off by 78 K (16%; +58 K) in 18 lowest reported temperatures of growth, against 47 K for guessing, and by 267 K (50%; +255 K) in 8 of decomposition, or 126 K (24%; +37 K) with graphite, against 86 K. Temperatures outside 50 to 650 °C count as those ends, and without graphite 9 of the 15 precursors didn't decompose below 650 °C. Most of the processes that grew the metal burn the ligands of Ru, Rh or Ir, and none confirms the model's growth from a chloride, or of a silicide or an aluminide. The model also missed our pass mark on published processes for Co, Cu, Ni, Pt, W and four nitrides, with no silicide or aluminide among them. They were listed beforehand, but the model was then changed after runs on closely related cycles, and a few weren't calculated. In rev-vdW-DF2 it grew the metal in 13 of 15 that did (7 if every adsorbate crowds every other, and 4 in RPBE), though two of those were only a Cu precursor's own decomposition. The count stayed at 13 until more of nitrogen's steps were added, which made it 14, but that came after these results had been seen, so the gain is no test. It grew the metal in just 2 of 12 more that had been set aside as poorer tests. It grew a conducting nitride in 2 of 10 that did, and only from 450 °C. Of 28 that gave an oxide, another nitride or nothing, it wrongly grew the conductor in 11 (4 with that crowding), and nothing in 14. With O₂ or O₃ as the only co-reactant, all 12 processes of Co, Cu, Ni and W really gave oxides, but it gave the metal in 7. It was off by a mean 122 K (23% of the absolute temperature; +89 K with its sign) in 11 lowest reported temperatures of growth, most of all on the nitrides, against 79 K for guessing their median. In 11 temperatures of decomposition, many only bounds and none on Cu or Ni, it was off by 264 K (51%; +264 K), or 135 K (26%; +84 K) with graphite, against 66 K. Those figures count as 650 °C the 2 that didn't grow below that, and the 7 that didn't decompose (1 with graphite)."], "members": [{"member": "η₂-CuAl(001)", "note": "Perhaps lower in rev-vdW-DF2, r²SCAN+rVV10, optB88-vdW and RPBE. Any metal from the precursor by itself grows at this compound face's rates, though it would soon cover the face, so such growth may be false. The precursor's carbon has no sink in the model's main runs, so any that stays shuts the face, and limits the growth by assumption. A lack of deposition by the precursor alone, or a window's upper end, is therefore no sign that it's stable. In the other limit, if its carbon can also become graphite with no barrier, which may be too easy, the precursor alone still stops up to 650 °C in rev-vdW-DF2. Other residues, or fragments that don't reach bare C, can still shut the face, so that is no sign of stability either. Near or below the simulated amounts of O*, DFT's layers rebuild the face or react, so their saturation is unsure, and a real face may go on reacting.", "rev-vdW-DF2": 323.0, "r²SCAN+rVV10": 323.0, "optB88-vdW": 323.0, "RPBE": 323.0}, {"member": "θ-CuAl₂(001)", "note": "Perhaps lower in rev-vdW-DF2, r²SCAN+rVV10, optB88-vdW and RPBE. As the precursor lands, a ligand already lets go of much of its hold on the metal, so its binding includes that, and its first barriers aren't those of the whole molecule. Whether a search finds such a form is partly chance, and can make similar precursors' binding differ by over 2 eV. The precursor's carbon has no sink in the model's main runs, so any that stays shuts the face, and limits the growth by assumption. A lack of deposition by the precursor alone, or a window's upper end, is therefore no sign that it's stable. In the other limit, if its carbon can also become graphite with no barrier, which may be too easy, the precursor alone still stops up to 650 °C in rev-vdW-DF2. Other residues, or fragments that don't reach bare C, can still shut the face, so that is no sign of stability either. Near or below the simulated amounts of O*, DFT's layers rebuild the face or react, so their saturation is unsure, and a real face may go on reacting.", "rev-vdW-DF2": 323.0, "r²SCAN+rVV10": 323.0, "optB88-vdW": 323.0, "RPBE": 323.0}, {"member": "θ-CuAl₂(101)", "note": "Perhaps lower in rev-vdW-DF2, r²SCAN+rVV10 and optB88-vdW. Any metal from the precursor by itself grows at this compound face's rates, though it would soon cover the face, so such growth may be false. As the precursor lands, a ligand already lets go of much of its hold on the metal, so its binding includes that, and its first barriers aren't those of the whole molecule. Whether a search finds such a form is partly chance, and can make similar precursors' binding differ by over 2 eV. The precursor's carbon has no sink in the model's main runs, so any that stays shuts the face, and limits the growth by assumption. A lack of deposition by the precursor alone, or a window's upper end, is therefore no sign that it's stable. In the other limit, if its carbon can also become graphite with no barrier, which may be too easy, the precursor alone still stops up to 650 °C in rev-vdW-DF2. Other residues, or fragments that don't reach bare C, can still shut the face, so that is no sign of stability either. Near or below the simulated amounts of Cu* and O*, DFT's layers rebuild the face or react, so their saturation is unsure, and a real face may go on reacting.", "rev-vdW-DF2": 323.0, "r²SCAN+rVV10": 323.0, "optB88-vdW": 323.0, "RPBE": 373.0}], "agreement": {"margin": 25.0, "all methods but RPBE": {"on_each_member's_sign": {"agree": 3, "disagree": 0}, "on_each_pair's_order": {"agree": 0, "disagree": 0, "too_close_to_tell": 3}}, "all methods": {"on_each_member's_sign": {"agree": 3, "disagree": 0}, "on_each_pair's_order": {"agree": 0, "disagree": 0, "too_close_to_tell": 3}}, "r²SCAN+rVV10 against rev-vdW-DF2": {"on_each_member's_sign": {"agree": 3, "disagree": 0}, "on_each_pair's_order": {"agree": 0, "disagree": 0, "too_close_to_tell": 3}, "mean_difference": 0.0, "mean_absolute_difference_as_percent_of_the_mean_size": 0.0, "mean_absolute_difference_in_changes_between_members_as_percent_of_their_mean_size": null}, "optB88-vdW against rev-vdW-DF2": {"on_each_member's_sign": {"agree": 3, "disagree": 0}, "on_each_pair's_order": {"agree": 0, "disagree": 0, "too_close_to_tell": 3}, "mean_difference": 0.0, "mean_absolute_difference_as_percent_of_the_mean_size": 0.0, "mean_absolute_difference_in_changes_between_members_as_percent_of_their_mean_size": null}, "RPBE against rev-vdW-DF2": {"on_each_member's_sign": {"agree": 3, "disagree": 0}, "on_each_pair's_order": {"agree": 0, "disagree": 0, "too_close_to_tell": 3}, "mean_difference": 16.7, "mean_absolute_difference_as_percent_of_the_mean_size": 5.2, "mean_absolute_difference_in_changes_between_members_as_percent_of_their_mean_size": null}}}, {"quantity": "the width of the film's window of self-limited growth up to 400 °C, in K (25 for each temperature in it)", "methods_and_checks": ["Our own mean-field simulations of thermal ALD on one face of the film, every 25 °C from 50 to 650 °C, with rate constants from plane-wave DFT: rev-vdW-DF2's structures and vibrations, and each functional's single points. Doses are 10 Pa of the precursor for 2 s and 100 Pa of each co-reactant for 10 s. optB88-vdW is close kin to rev-vdW-DF2, and RPBE has no dispersion, which can give a molecule a false barrier to landing. The model has only the film's own surface and buries free carbon only where a quantity says so, so it can miss the decomposition that ends a real window. It assumes that by-products never return, so that an uphill cycle can run, that a dose of Si or B limits itself, and that just one layer of a compound film can react in a cycle, and mixes freely. It also assumes that H and a co-reactant's own species don't crowd the precursor's, though in DFT's layers they do. Many windows rest on that, so a note gives rev-vdW-DF2's value with shared crowding where it differs. Each cycle has its own list of steps, whose choice can change a carbon-bearing precursor's growth hundreds of times, and decide whether there is any. A full layer can jam, since a step's products need their whole size in it, which can give a false lack of growth. Growth can be very sensitive to those sizes: making one residue 7% smaller cut one cycle's a hundredfold, and giving fragments that differ only in H their own sizes, in place of one, moved some onsets by over 200 K, in several functionals alike. Growth counts as the film's where it's near its composition, the precursor doesn't go on depositing with its residues, and no one foreign solid stays favoured, with over one atom a nm² of its foreign elements on the face, through all the doses (in unlimited growth, the precursor's) of the last cycle, or of most of the last ones where they swing. One usually is after some dose, so a real film may be impure. Growth doesn't count as self-limited where a longer dose of the precursor, or of a co-reactant with Al or Zn, was found to raise the deposit steeply, to several layers. All four functionals put every checked deposition from a halide, a carbonyl or RuO4 too far uphill, by about half of its enthalpy's mean size, so a lack of growth, or etching, may be false even where they agree. This model missed our pass mark against published processes (70% of each outcome right, and temperatures within 50 K, better than guessing their median and 75% in order). So did an earlier version, whose cases guided its changes. It ran at its own doses, on flat faces, and is fitted to no case, but wasn't built blind to any. Growth counted, self-limited or not, at any temperature that the paper tried, unless one foreign solid stayed favoured. The figures are rev-vdW-DF2's. Its new cases are too few for a pass. Of 6 processes that grew the metal, it grew it in 3, but all of those are just old cases with one more dose. In 6 that grew an oxide or a nitride, it grew no metal, but nothing else either. For 7 precursors, its temperatures of decomposition were a mean 219 K from the published ones (42% of the absolute temperature; +162 K with its sign), or 120 K (23%; +40 K) if their carbon can become graphite, against 85 K for guessing their median. Many of the published ones are only upper bounds, and one is disputed. On the old cases, which are no test of the changes, it grew the metal in 19 of the 24 that did (RPBE in 4, and rev-vdW-DF2 in 2 if every adsorbate crowds every other), and wrongly in 3 of the 11 that didn't. It was off by 78 K (16%; +58 K) in 18 lowest reported temperatures of growth, against 47 K for guessing, and by 267 K (50%; +255 K) in 8 of decomposition, or 126 K (24%; +37 K) with graphite, against 86 K. Temperatures outside 50 to 650 °C count as those ends, and without graphite 9 of the 15 precursors didn't decompose below 650 °C. Most of the processes that grew the metal burn the ligands of Ru, Rh or Ir, and none confirms the model's growth from a chloride, or of a silicide or an aluminide. The model also missed our pass mark on published processes for Co, Cu, Ni, Pt, W and four nitrides, with no silicide or aluminide among them. They were listed beforehand, but the model was then changed after runs on closely related cycles, and a few weren't calculated. In rev-vdW-DF2 it grew the metal in 13 of 15 that did (7 if every adsorbate crowds every other, and 4 in RPBE), though two of those were only a Cu precursor's own decomposition. The count stayed at 13 until more of nitrogen's steps were added, which made it 14, but that came after these results had been seen, so the gain is no test. It grew the metal in just 2 of 12 more that had been set aside as poorer tests. It grew a conducting nitride in 2 of 10 that did, and only from 450 °C. Of 28 that gave an oxide, another nitride or nothing, it wrongly grew the conductor in 11 (4 with that crowding), and nothing in 14. With O₂ or O₃ as the only co-reactant, all 12 processes of Co, Cu, Ni and W really gave oxides, but it gave the metal in 7. It was off by a mean 122 K (23% of the absolute temperature; +89 K with its sign) in 11 lowest reported temperatures of growth, most of all on the nitrides, against 79 K for guessing their median. In 11 temperatures of decomposition, many only bounds and none on Cu or Ni, it was off by 264 K (51%; +264 K), or 135 K (26%; +84 K) with graphite, against 66 K. Those figures count as 650 °C the 2 that didn't grow below that, and the 7 that didn't decompose (1 with graphite)."], "members": [{"member": "η₂-CuAl(001)", "note": "Any metal from the precursor by itself grows at this compound face's rates, though it would soon cover the face, so such growth may be false. The precursor's carbon has no sink in the model's main runs, so any that stays shuts the face, and limits the growth by assumption. A lack of deposition by the precursor alone, or a window's upper end, is therefore no sign that it's stable. In the other limit, if its carbon can also become graphite with no barrier, which may be too easy, the precursor alone still stops up to 650 °C in rev-vdW-DF2. Other residues, or fragments that don't reach bare C, can still shut the face, so that is no sign of stability either. Near or below the simulated amounts of O*, DFT's layers rebuild the face or react, so their saturation is unsure, and a real face may go on reacting.", "rev-vdW-DF2": 0.0, "r²SCAN+rVV10": 0.0, "optB88-vdW": 0.0, "RPBE": 0.0}, {"member": "θ-CuAl₂(001)", "note": "As the precursor lands, a ligand already lets go of much of its hold on the metal, so its binding includes that, and its first barriers aren't those of the whole molecule. Whether a search finds such a form is partly chance, and can make similar precursors' binding differ by over 2 eV. The precursor's carbon has no sink in the model's main runs, so any that stays shuts the face, and limits the growth by assumption. A lack of deposition by the precursor alone, or a window's upper end, is therefore no sign that it's stable. In the other limit, if its carbon can also become graphite with no barrier, which may be too easy, the precursor alone still stops up to 650 °C in rev-vdW-DF2. Other residues, or fragments that don't reach bare C, can still shut the face, so that is no sign of stability either. At 225 °C in optB88-vdW the cycles don't settle, but swing, and their mean is given. Such swings need the model's uniform layer, and may not be real. Near or below the simulated amounts of O*, DFT's layers rebuild the face or react, so their saturation is unsure, and a real face may go on reacting.", "rev-vdW-DF2": 0.0, "r²SCAN+rVV10": 0.0, "optB88-vdW": 0.0, "RPBE": 0.0}, {"member": "θ-CuAl₂(101)", "note": "Any metal from the precursor by itself grows at this compound face's rates, though it would soon cover the face, so such growth may be false. As the precursor lands, a ligand already lets go of much of its hold on the metal, so its binding includes that, and its first barriers aren't those of the whole molecule. Whether a search finds such a form is partly chance, and can make similar precursors' binding differ by over 2 eV. The precursor's carbon has no sink in the model's main runs, so any that stays shuts the face, and limits the growth by assumption. A lack of deposition by the precursor alone, or a window's upper end, is therefore no sign that it's stable. In the other limit, if its carbon can also become graphite with no barrier, which may be too easy, the precursor alone still stops up to 650 °C in rev-vdW-DF2. Other residues, or fragments that don't reach bare C, can still shut the face, so that is no sign of stability either. At 200 °C in r²SCAN+rVV10, where no growth is given, Cu starts to deposit within 200 more cycles, though perhaps not as the pure film. A functional was run so long at one temperature at most, so growth may start late at others too. At 225 to 250 °C in r²SCAN+rVV10 the cycles don't settle, but swing, and their mean is given. Such swings need the model's uniform layer, and may not be real. In rev-vdW-DF2 at 175 °C a dose converts or removes nearly all of the main solid in the one layer within reach, so with a deeper reach it might go on. Near or below the simulated amounts of Cu* and O*, DFT's layers rebuild the face or react, so their saturation is unsure, and a real face may go on reacting.", "rev-vdW-DF2": 0.0, "r²SCAN+rVV10": 0.0, "optB88-vdW": 0.0, "RPBE": 0.0}], "agreement": {"margin": 25.0, "all methods but RPBE": {"on_each_member's_sign": {"agree": 0, "disagree": 0, "too_close_to_tell": 3}, "on_each_pair's_order": {"agree": 0, "disagree": 0, "too_close_to_tell": 3}}, "all methods": {"on_each_member's_sign": {"agree": 0, "disagree": 0, "too_close_to_tell": 3}, "on_each_pair's_order": {"agree": 0, "disagree": 0, "too_close_to_tell": 3}}, "r²SCAN+rVV10 against rev-vdW-DF2": {"on_each_member's_sign": {"agree": 0, "disagree": 0, "too_close_to_tell": 3}, "on_each_pair's_order": {"agree": 0, "disagree": 0, "too_close_to_tell": 3}, "mean_difference": 0.0, "mean_absolute_difference_as_percent_of_the_mean_size": null, "mean_absolute_difference_in_changes_between_members_as_percent_of_their_mean_size": null}, "optB88-vdW against rev-vdW-DF2": {"on_each_member's_sign": {"agree": 0, "disagree": 0, "too_close_to_tell": 3}, "on_each_pair's_order": {"agree": 0, "disagree": 0, "too_close_to_tell": 3}, "mean_difference": 0.0, "mean_absolute_difference_as_percent_of_the_mean_size": null, "mean_absolute_difference_in_changes_between_members_as_percent_of_their_mean_size": null}, "RPBE against rev-vdW-DF2": {"on_each_member's_sign": {"agree": 0, "disagree": 0, "too_close_to_tell": 3}, "on_each_pair's_order": {"agree": 0, "disagree": 0, "too_close_to_tell": 3}, "mean_difference": 0.0, "mean_absolute_difference_as_percent_of_the_mean_size": null, "mean_absolute_difference_in_changes_between_members_as_percent_of_their_mean_size": null}}}]}